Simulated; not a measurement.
{"formula": "Ra4LuIr3O12", "space_group": "R-3m", "property": "orbital make-up of the electronic states", "method": {"name": "r²SCAN, with Löwdin's projections of the states", "program": "our DFT code", "known_error": "In our tests on 61 crystals, our DFT code and VASP agreed within 0.05 eV on a centre and 1 point on a share nine times in ten, but another choice of orbitals often changes a share by 10 to 60% of itself, and typically moves a centre by 0.1 eV, or by 0.3 for an early metal's d and 0.7 for a metal's p."}, "notes": ["Our DFT code projects the states on free atoms' orbitals, made orthogonal by Löwdin's method, and our own script averages over energy, so counts and shares are approximate.", "A shell's centre is the mean energy of the middle 80% of its filled states, over all its element's atoms, and its marks are the means around their 10% and 90% points. Its count includes its share of the bonds, so a formally empty shell has one too.", "What a shell has below the lowest energy that is counted, as in the 2s bands of N, O and F, is left out, so its count can be short.", "Energies are from the Fermi level, and states are counted down to −12 eV. A shell may have gaps between its marks, so its centre is a mean and needn't be a level. Weight in a distant band can pull a mark far out, and the centre too.", "Densities of states are of both spins, and are converged to about 5%, except beside narrow peaks and in dips. Those at the Fermi level are averaged over about 0.1 eV, so beside a steep edge they take in its tail.", "The rest of the states lies in shells that aren't named, such as most elements' outer s, or in no orbital, as between the atoms. Most metals' empty p shells aren't projected on, so their neighbours' counts and shares take in part of that weight.", "The empty d shell of Ra is projected on for the shares, and not for the counts.", "The d shells of Ra and Lu are wide enough to take in part of the neighbours' states, so their weight in the filled states and at the Fermi level can be too high.", "r²SCAN puts Lu's filled 4f levels too high, so their centre is too shallow.", "These states are calculated without spin–orbit coupling, which would split Ir 5d and Lu 4f.", "The remaining notes are on the crystal's structure and ground state.", "Nearly all the compounds of Ra from which the hull is built are copies of like elements' compounds, so a missing competing phase is likelier than usual.", "The ground state's band edges weren't searched for again with spin–orbit coupling, so its gap with that may be too wide. The ground state's two gaps alone don't show whether spin–orbit coupling has inverted the bands.", "Without a U, r²SCAN can turn an insulating oxide or halide with moments into a metal.", "The magnetic orders were compared without spin–orbit coupling, which is strong on Ir, and can change which is lowest.", "r²SCAN can give a metal moments that are too large, or that the real one lacks, and can choose the wrong order."], "values": {"filled_shells": {"Lu 5d": {"electrons_per_atom": 1.4, "centre_eV": -4.05, "lower_mark_eV": -8.5, "upper_mark_eV": -1.3}, "Lu 4f": {"electrons_per_atom": 14.0, "centre_eV": -3.08, "lower_mark_eV": -3.5, "upper_mark_eV": -2.5}, "Ir 5d": {"electrons_per_atom": 6.6, "centre_eV": -4.16, "lower_mark_eV": -7.1, "upper_mark_eV": -0.4}, "O 2p": {"electrons_per_atom": 5.0, "centre_eV": -3.81, "lower_mark_eV": -6.6, "upper_mark_eV": -1.4}}, "states_at_the_fermi_level_per_eV_per_atom": 0.37, "mean_states_per_eV_per_atom_in_ranges_from_the_fermi_level": {"−1.5 to 0 eV": 0.41, "−0.3 to 0 eV": 0.4, "0 to 0.3 eV": 0.32, "0 to 1.5 eV": 0.13}, "shares_at_the_fermi_level_percent": {"Ir 5d": 50, "O 2p": 43, "Ra 6d": 3, "Lu 5d": 1, "the rest": 3}, "states_at_the_fermi_level_per_eV_per_atom_of_its_element": {"Ra 6d": 0.061, "Lu 5d": 0.055, "Lu 4f": 0.028, "Ir 5d": 1.24, "O 2p": 0.26}}, "structure": {"cell": {"a": 5.951, "c": 29.287}, "sites": [["Ra", "6c", 0, 0, 0.128], ["Ra", "6c", 0, 0, 0.2876], ["Lu", "3a", 0, 0, 0], ["Ir", "3b", 0, 0, 0.5], ["Ir", "6c", 0, 0, 0.413], ["O", "18h", 0.1539, 0.8461, 0.457], ["O", "18h", 0.1586, 0.8414, 0.6244]], "relaxed_in": "r²SCAN", "starting_structure": "a guess, made by putting other elements into another crystal's structure, with its cell estimated from like compounds, by learned potentials and a fit to DFT's volumes"}, "ground_state": {"method": "r²SCAN", "program": "our DFT code", "energy_above_hull_meV_per_atom": 0, "magnetic_order": "antiferromagnetic"}, "notes_on_the_results": {"notes": ["Within 1.5 eV of the Fermi level the density of states, per eV and atom and averaged over about 0.1 eV, is highest (0.67) at −0.45 eV. It stays above half of that from −1.23 to +0.13 eV. Within 1.5 eV of the Fermi level it is lowest (0.000) at the upper end of that range.", "The remaining notes are on the crystal's structure and ground state.", "The crystal's relaxation began in space group C2/m with 20 atoms in the primitive cell, and ended within 0.03 Å of the higher symmetry of space group R-3m."]}, "run_times": {"this_property": ["Our DFT code, r²SCAN single point with density of states, 2 runs (40 atoms, 147 k-points, 676-point k-mesh for the density of states, spin-polarised): 8.8 to 12 min each on 16 vCPUs (Intel Xeon).", "Of these, the runs added for the analysis of the shells (methods run: r²SCAN) used 3.1 vCPU-hours.", "Of these, the runs added for the analysis of the Fermi level (methods run: r²SCAN) used 2.4 vCPU-hours.", "A calculation may also rest on runs that weren't added for it."]}}